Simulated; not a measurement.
{"material": "Pm-3m SrTl(100) on I-42m Cu₂CdGeTe₄(001)", "family": "metals on semiconductors and insulators", "design": {"substrate": "Cu2CdGeTe4", "film": "SrTl", "fit": 1}, "method": "One abrupt interface between two stoichiometric slabs in vacuum, at 0 K, with the film strained to the substrate. Indices are on the axes of each space group's standard setting. Each crystal was relaxed beforehand in r²SCAN+rVV10 in VASP. The learned potential PET-MAD ranked its faces and endings, and with D3 chose the arrangement, and but for magnetic metals and some other magnets set the film's thinning and inner displacements and each slab's far face, which DFT holds as they are. r²SCAN+rVV10 in our DFT code (PAW, 480 eV, dipole correction) relaxed up to 6 Å on each side of the interface, and the same atoms of each slab alone, for up to three pairs of endings. The values are those of the pair with the highest work of separation less the cost of its two cuts, which is the potential's less what the bare slabs gain in DFT. Band edges are those of the unstrained bulk crystals in HSE06, plus any spin–orbit shift from r²SCAN in VASP, lined up by the atoms' potentials in each slab's middle, and followed to the interface along any field there.", "check_against_measurements": {"summary": "The barriers were compared with published measurements on 249 pairs, whatever face was measured and with a pair's two barriers related by its measured gap, and were 0.45 eV off for electrons and 0.53 for holes (root mean square), with the largest misses on wide gaps. Their differences between two substrates under one metal beat predicting none, though for electrons only narrowly without the gaps of over 5 eV, but those between two metals on one substrate didn't: they were 0.44 eV off against 0.38, though 70% of those measured at 0.2 eV or more had the right sign. The works were compared with those of 62 pairs, mostly from liquid drops on ceramics or glass and then raised by 28% (the median by which the solid metals' calculated surface energies exceed their liquids' measured surface tensions), and were 0.76 J/m² too high on average, most of all on nitrides, SiC and diamond, and their differences were worse than predicting none (1.04 against 0.54 J/m²). The dipole is unchecked. Where two metals' barriers were calculated to differ by 0.65 eV or more, the measured difference was typically a third of that, so a ranking of metals is the calculation's, and may not hold in real contacts. The 25 electron barriers that were calculated at 0.6 eV or less, with 1.5 eV or more for holes, were 0.5 eV too low on average. About a fifth of the library was added after this comparison: most of its magnets, ordered alloys and semimetals, every crystal of over 24 atoms, and those with Pr, Nd or a noble gas. Eleven electron barriers with those metals, seven of them Cr's, were then 0.77 eV off, or 0.43 without Cr on BN, which was 2.2 eV too low. Three more were stopped unfinished.", "properties": {"electron barrier": {"bar": "missed, with an error in a change of substrate of 0.63 eV, against a bar of 0.40 and 1.31 for predicting no change", "least_change_taken_as_resolved": "0.65 eV"}, "hole barrier": {"bar": "missed, with an error in a change of substrate of 0.80 eV, against a bar of 0.40 and 1.71 for predicting no change", "least_change_taken_as_resolved": "0.8 eV"}}, "failed": {"a barrier's change between two metals on one substrate": "an error of 0.44 eV, against a bar of 0.40 and 0.38 for predicting no change", "work of separation": "an error in a change of 1.04 J/m², against a bar of 0.45 and 0.54 for predicting no change"}}, "warnings": ["Spin–orbit coupling may close or invert Cu₂CdGeTe₄'s gap, which these edges don't allow for, so they may be out by a few tenths of an eV.", "Nothing tests how far the two crystals would react in time, or whether this interface could be grown. Other faces, endings or oxygen contents can give very different values."], "caution": "Some of these results are doubtful; see the notes after them.", "substrate": {"formula": "Cu2CdGeTe4", "space_group": "I-42m", "lattice_lengths_A": [6.153, 6.153, 11.938], "face": "(001)", "cells_in_the_ending": 1, "outer_planes_before_relaxing": "Cu, Te₂ at 1.3 Å, CdGe at 3.0 Å (the cut goes through a plane of Cu₂, and leaves it partly filled, with Cu)", "on_the_relaxed_bare_face": "each element's outermost atom lies at a depth of 0.0 Å for Cu, 0.0 Å for Te, 1.7 Å for Cd and 1.8 Å for Ge", "hse06_gap_eV": 0.53, "r2scan_rvv10_gap_without_spin_orbit_coupling_eV": 0.16, "spin_orbit_coupling_included": true, "bare_ionisation_energy_eV": 4.85, "bare_electron_affinity_eV": 4.33}, "film": {"formula": "SrTl", "space_group": "Pm-3m", "lattice_lengths_A": [4.033, 4.033, 4.033], "face": "(100)", "cells_in_the_ending": 1, "outer_planes_before_relaxing": "Sr, Tl at 2.0 Å", "on_the_relaxed_bare_face": "each element's outermost atom lies at a depth of 0.0 Å for Sr and 1.9 Å for Tl", "note": "The lattice lengths are the unstrained crystal's, and the bare levels the strained film's.", "bare_work_function_eV": 2.99}, "fit": "5 cells of SrTl(100) on 2 of Cu₂CdGeTe₄(001), with [02-1] along [110], in 75.7 Å² and 94 atoms; the film is strained by −3.5% and −3.5% in the plane and +3.9% along its normal", "values": {"electron_barrier_eV": 0.14, "hole_barrier_eV": 0.38, "work_of_separation_J_per_m2": 1.74, "shortest_distance_across_A": 3.23, "interface_dipole_eV": -1.48}, "standard_errors": {"electron_barrier_eV": 0.2, "hole_barrier_eV": 0.2, "interface_dipole_eV": 0.2}, "definitions": {"electron_barrier_eV": "The substrate's conduction edge less the Fermi level.", "hole_barrier_eV": "The Fermi level less the substrate's valence edge.", "work_of_separation_J_per_m2": "The energy to part the interface into two relaxed slabs, with the film still strained.", "shortest_distance_across_A": "The shortest distance between an atom of the substrate and one of the film.", "interface_dipole_eV": "How far joining raises the film's levels against the substrate's, from where a common vacuum level puts them.", "standard_errors": "Rough allowances for tied endings, a field in a slab, charge in r²SCAN's bands or a semimetal's gap on the k-mesh. They aren't statistical, and leave out the method's own error."}, "search": ["the learned potential PET-MAD, with D3's dispersion, relaxed 32 placings of 2 pairs of endings, and has a work of separation of 1.85 J/m² for this one", "Cu₂CdGeTe₄ ends, before relaxing and in one cell of its face, in Cu, Te₂ at 1.3 Å, CdGe at 3.0 Å (the cut goes through a plane of Cu₂, and leaves it partly filled, with Cu)", "SrTl ends, before relaxing and in one cell of its face, in Sr, Tl at 2.0 Å"], "other_endings": ["in the same DFT with SrTl ending in Tl, Sr at 2.0 Å, which ranks 0.86 J/m² behind: electron barrier 0.15 eV, hole barrier 0.38 eV, dipole −0.49 eV and work of separation 0.87 J/m², with a bare work function of 3.98 eV for SrTl and Tl–Cu nearest across (its joined cell's furthest atom, of Tl, moved 1.17 Å; less sure, for charge in r²SCAN's own bands, a rearranged bare slab and a slab that may have changed form)"], "bonding": "shortest distance across 3.23 Å (Sr–Cu, the film's atom first); contacts within 1.17 times their covalent radii and 0.7 Å of both atoms' shortest: Sr–Cu 2.6 per nm² at 3.23–3.62 Å, Sr–Te 18.5 per nm² at 3.26–3.69 Å, Sr–Cd 1.3 per nm² at 3.69 Å", "structure": {"cell_A": [[6.153, 6.153, 0.0], [-6.153, 6.153, 0.0], [0.0, 0.0, 48.0]], "symbols": "Cu Te Te Cd Ge Te Te Cu Cu Te Te Cd Ge Te Te Cu Cu Te Te Cd Ge Te Te Cu Cu Te Te Cd Ge Te Te Cu Cu Te Te Cd Ge Te Te Cu Cu Te Te Cd Ge Te Te Cu Cu Te Te Cd Ge Te Te Cu Cu Te Te Cd Ge Te Te Cu Tl Sr Tl Sr Tl Sr Tl Sr Tl Sr Tl Sr Tl Sr Tl Sr Tl Sr Tl Sr Tl Sr Tl Sr Tl Sr Tl Sr Tl Sr", "substrate_atoms": 64, "positions_from_the_learned_potential_A": [[-3.07, 6.18, 6.82], [1.26, 4.59, 6.86], [-1.23, 7.74, 6.86], [-3.08, 9.22, 8.44], [6.15, 6.15, 8.55], [4.67, 4.69, 10.16], [-4.68, 7.61, 10.16], [0.0, 3.08, 11.49], [-3.08, 6.15, 11.49], [-1.63, 7.78, 12.84], [1.63, 4.53, 12.84], [0.0, 0.0, 14.48], [3.08, 3.08, 14.48], [1.63, 1.63, 16.12], [4.53, 4.53, 16.12], [-3.08, 6.15, 17.46], [0.0, 3.08, 17.46], [1.45, 4.7, 18.8], [-1.45, 7.6, 18.8], [3.08, 3.08, 20.45], [0.0, 0.0, 20.45], [4.7, 4.7, 22.09], [1.45, 1.45, 22.09], [0.0, 3.08, 23.43], [-3.08, 6.15, 23.43], [-1.71, 7.82, 24.68], [1.53, 4.64, 24.9], [-0.45, 11.68, 26.2], [3.28, 3.3, 26.38], [-4.36, 7.79, 28.02], [4.19, 6.13, 29.04], [-1.34, 10.0, 28.01], [3.08, 6.18, 6.82], [1.26, 10.75, 6.86], [-1.23, 1.58, 6.86], [3.07, 9.22, 8.44], [-0.0, 6.15, 8.55], [-1.48, 4.69, 10.16], [1.47, 7.61, 10.16], [0.0, 9.23, 11.49], [3.08, 6.15, 11.49], [-1.63, 1.63, 12.84], [-4.53, 4.53, 12.84], [0.0, 6.15, 14.48], [-3.08, 3.08, 14.48], [1.63, 7.78, 16.12], [-1.63, 4.53, 16.12], [3.08, 6.15, 17.46], [0.0, 9.23, 17.46], [-4.7, 4.7, 18.8], [-1.45, 1.45, 18.8], [-3.08, 3.08, 20.45], [0.0, 6.15, 20.45], [-1.45, 4.7, 22.09], [1.45, 7.6, 22.09], [0.0, 9.23, 23.43], [3.08, 6.15, 23.43], [-1.56, 1.64, 24.85], [-4.46, 4.46, 24.77], [-0.37, 6.16, 26.44], [2.65, 8.76, 26.44], [0.08, 8.02, 28.78], [-1.76, 4.2, 28.11], [-0.74, 1.83, 27.47], [0.26, 7.65, 41.18], [-0.98, 10.11, 39.11], [0.25, 7.65, 37.09], [-0.95, 10.09, 34.95], [0.46, 7.33, 32.84], [-0.9, 10.04, 31.14], [3.95, 6.42, 41.18], [2.72, 8.88, 39.11], [3.94, 6.42, 37.09], [2.77, 8.94, 34.86], [3.61, 6.28, 32.89], [2.77, 8.79, 30.54], [-0.97, 3.96, 41.18], [-2.21, 6.42, 39.11], [-0.98, 3.96, 37.09], [-2.22, 6.51, 34.84], [-0.72, 4.25, 32.57], [-2.34, 6.52, 30.44], [2.72, 2.73, 41.18], [1.49, 5.19, 39.11], [2.71, 2.73, 37.09], [1.45, 5.12, 35.13], [2.48, 3.06, 32.68], [1.31, 4.71, 29.41], [-4.66, 5.19, 41.18], [0.26, 1.5, 39.11], [-4.67, 5.19, 37.09], [0.22, 1.46, 34.86], [-4.49, 5.18, 32.73], [0.19, 1.45, 30.91]], "relaxed_positions_A": [[-3.07, 6.18, 6.82], [1.26, 4.59, 6.86], [-1.23, 7.74, 6.86], [-3.08, 9.22, 8.44], [6.15, 6.15, 8.55], [4.67, 4.69, 10.16], [-4.68, 7.61, 10.16], [0.0, 3.08, 11.49], [-3.08, 6.15, 11.49], [-1.63, 7.78, 12.84], [1.63, 4.53, 12.84], [0.0, 0.0, 14.48], [3.08, 3.08, 14.48], [1.63, 1.63, 16.12], [4.53, 4.53, 16.12], [-3.08, 6.15, 17.46], [0.0, 3.08, 17.46], [1.45, 4.7, 18.8], [-1.45, 7.6, 18.8], [3.08, 3.08, 20.45], [0.0, 0.0, 20.45], [4.7, 4.7, 22.09], [1.45, 1.45, 22.09], [0.0, 3.08, 23.43], [-3.08, 6.15, 23.43], [-1.73, 7.84, 24.68], [1.57, 4.61, 24.91], [-0.21, 11.88, 26.29], [3.27, 3.26, 26.47], [-4.45, 7.67, 27.98], [4.17, 6.16, 29.0], [-1.27, 10.1, 27.98], [3.08, 6.18, 6.82], [1.26, 10.75, 6.86], [-1.23, 1.58, 6.86], [3.07, 9.22, 8.44], [-0.0, 6.15, 8.55], [-1.48, 4.69, 10.16], [1.47, 7.61, 10.16], [0.0, 9.23, 11.49], [3.08, 6.15, 11.49], [-1.63, 1.63, 12.84], [-4.53, 4.53, 12.84], [0.0, 6.15, 14.48], [-3.08, 3.08, 14.48], [1.63, 7.78, 16.12], [-1.63, 4.53, 16.12], [3.08, 6.15, 17.46], [0.0, 9.23, 17.46], [-4.7, 4.7, 18.8], [-1.45, 1.45, 18.8], [-3.08, 3.08, 20.45], [0.0, 6.15, 20.45], [-1.45, 4.7, 22.09], [1.45, 7.6, 22.09], [0.0, 9.23, 23.43], [3.08, 6.15, 23.43], [-1.57, 1.63, 24.81], [-4.45, 4.43, 24.76], [-0.29, 6.21, 26.39], [2.65, 8.7, 26.45], [0.09, 8.09, 28.75], [-1.83, 4.28, 28.02], [-0.82, 1.93, 27.55], [0.25, 7.62, 41.15], [-0.99, 10.08, 39.08], [0.24, 7.62, 37.07], [-0.96, 10.08, 34.97], [0.44, 7.37, 32.91], [-0.91, 10.08, 31.19], [3.94, 6.39, 41.15], [2.71, 8.85, 39.08], [3.93, 6.39, 37.07], [2.77, 8.92, 34.92], [3.58, 6.3, 32.95], [2.8, 8.82, 30.56], [-0.98, 3.92, 41.15], [-2.22, 6.39, 39.08], [-0.99, 3.93, 37.07], [-2.22, 6.48, 34.87], [-0.7, 4.27, 32.47], [-2.32, 6.56, 30.44], [2.71, 2.69, 41.15], [1.48, 5.16, 39.08], [2.7, 2.7, 37.07], [1.43, 5.09, 35.14], [2.45, 3.1, 32.6], [1.28, 4.64, 29.34], [-4.67, 5.16, 41.15], [0.24, 1.47, 39.08], [-4.68, 5.16, 37.07], [0.23, 1.45, 34.9], [-4.43, 5.13, 32.71], [0.2, 1.39, 30.98]], "largest_force_eV_per_A": 0.027}, "notes_on_the_results": {"known_limit": "Against measurements of liquid metals on crystals with a gap, this method's works of separation did worse than predicting no change. They are those of ideal, clean faces, and can be many times the measured ones, above all on diamond, SiC and nitrides. Our DFT code often warns that a k-mesh, which is shifted off Γ, lacks the crystal's symmetry. For 107 bulk crystals with that warning, the HSE06 gaps were within 0.1 eV of VASP's. Its effect on the slabs is untested. ", "warnings": ["Cu₂CdGeTe₄'s bare levels, and so the dipole, are those of its partly filled plane, and may be far from a real surface's. So may the line-up, where the crystals hardly bond.", "The Fermi level has reached r²SCAN's own conduction band, whose carriers hold it back, so the barriers are less sure. The edges are read just behind the relaxed atoms.", "The joined cell has rearranged, moving an atom of Cu in Cu₂CdGeTe₄ by 2.3 Å and an atom of Sr in SrTl by 1.5 Å, and another search could end elsewhere.", "The crystals have begun to react or mix, and the values include that. These atoms have lost at least half of their shortest bonds to their own crystal, and are bonded to the other: 1 Sr of SrTl (from Tl to Te).", "Alone, the slab of Cu₂CdGeTe₄ has rearranged, moving an atom of Cu by 1.3 Å. Its bare levels are that slab's, and the work is measured against it.", "In the joined cell, through much of the slab of SrTl, some distances between neighbours have changed by about 0.4 Å beyond any strain, so it may no longer have the structure that is named."]}, "run_times": ["structure search with the learned potential PET-MAD and D3 (94 atoms): 206 s on 16 vCPUs (AMD EPYC).", "r²SCAN+rVV10 potentials and edges of a bulk crystal in our DFT code (8 atoms): 7 s on 16 vCPUs (AMD EPYC).", "HSE06 band edges of a bulk crystal in our DFT code (8 atoms): 37 s on 16 vCPUs (AMD EPYC).", "r²SCAN+rVV10 relaxation of a slab in our DFT code, 2 runs (64 to 94 atoms): 95 to 213 s each on 16 vCPUs (AMD EPYC, Intel Xeon).", "r²SCAN+rVV10 single point of a slab in our DFT code, 2 runs (64 to 94 atoms): 91 to 241 s each on 16 vCPUs (AMD EPYC, Intel Xeon).", "r²SCAN+rVV10 relaxation of a slab in our DFT code, 3 runs (30 to 94 atoms): 53 to 1,272 s each on 16 vCPUs (AMD EPYC).", "r²SCAN+rVV10 single point of a slab in our DFT code, 3 runs (30 to 94 atoms): 53 to 2,236 s each on 16 vCPUs (AMD EPYC)."]}